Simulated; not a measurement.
{"material": "Pm-3m SrTiO₃(100) on Fm-3m YN(100)", "family": "junctions of semiconductors and insulators", "design": {"substrate": "YN", "film": "SrTiO3", "fit": 1}, "method": "One abrupt interface between two stoichiometric slabs in vacuum, at 0 K, with the film strained to the substrate. Indices are on the axes of each space group's standard setting. Each crystal was relaxed beforehand in r²SCAN+rVV10 in VASP. The learned potential PET-MAD ranked its faces and endings, and with D3 chose the arrangement, and but for magnetic metals and some other magnets set the film's thinning and inner displacements and each slab's far face, which DFT holds as they are. r²SCAN+rVV10 in our DFT code (PAW, 480 eV, dipole correction) relaxed up to 6 Å on each side of the interface, and the same atoms of each slab alone, for up to three pairs of endings. The values are those of the pair with the highest work of separation less the cost of its two cuts, which is the potential's less what the bare slabs gain in DFT. Band edges are those of the unstrained bulk crystals in HSE06, plus any spin–orbit shift from r²SCAN in VASP, lined up by the atoms' potentials in each slab's middle, and followed to the interface along any field there.", "check_against_measurements": {"summary": "The valence offsets were compared with published measurements on 103 pairs, whatever face was measured, and the conduction offsets on 40, many of them derived from measured gaps. They were 0.91 and 0.93 eV off (root mean square). Half of the valence offsets were within 0.38 eV, but 19 missed by over 1 eV, and the worst by 3.9 eV. Sorted afterwards, those with a face that is said to be made neutral by a partly filled plane, or with a warning of a field, did no better than predicting no change, and those with a gap of over 6 eV were about 1.2 eV off. The work and the dipole are unchecked. About a fifth of the library was added after this comparison: most of its magnets, ordered alloys and semimetals, every crystal of over 24 atoms, and those with Pr, Nd or a noble gas.", "properties": {"valence offset": {"bar": "missed, with a mean error in a change of 0.92 eV, against a bar of 0.35 and 1.76 for predicting no change", "least_change_taken_as_resolved": "0.95 eV"}, "conduction offset": {"bar": "missed, with a mean error in a change of 0.70 eV, against a bar of 0.35 and 1.42 for predicting no change", "least_change_taken_as_resolved": "0.95 eV"}}}, "known_limit": "Our DFT code often warns that a k-mesh, which is shifted off Γ, lacks the crystal's symmetry. For 107 bulk crystals with that warning, the HSE06 gaps were within 0.1 eV of VASP's. Its effect on the slabs is untested.", "warnings": ["Nothing tests how far the two crystals would react in time, or whether this interface could be grown. Other faces, endings or oxygen contents can give very different values."], "substrate": {"formula": "YN", "space_group": "Fm-3m", "lattice_lengths_A": [4.887, 4.887, 4.887], "face": "(100)", "cells_in_the_ending": 1, "outer_planes_before_relaxing": "YN, YN at 2.4 Å", "on_the_relaxed_bare_face": "each element's outermost atom lies at a depth of 0.0 Å for Y and 0.0 Å for N", "hse06_gap_eV": 1.06, "r2scan_rvv10_gap_without_spin_orbit_coupling_eV": 0.55, "spin_orbit_coupling_included": true, "bare_ionisation_energy_eV": 3.99, "bare_electron_affinity_eV": 2.92}, "film": {"formula": "SrTiO3", "space_group": "Pm-3m", "lattice_lengths_A": [3.902, 3.902, 3.902], "face": "(100)", "cells_in_the_ending": 1, "outer_planes_before_relaxing": "TiO₂, SrO at 2.0 Å", "on_the_relaxed_bare_face": "each element's outermost atom lies at a depth of 0.0 Å for O, 0.1 Å for Ti and 1.8 Å for Sr", "note": "The lattice lengths are the unstrained crystal's, and the bare levels the strained film's.", "hse06_gap_eV": 3.34, "r2scan_rvv10_gap_without_spin_orbit_coupling_eV": 2.27, "spin_orbit_coupling_included": true, "bare_ionisation_energy_eV": 7.14, "bare_electron_affinity_eV": 3.8}, "fit": "4 cells of SrTiO₃(100) on 5 of YN(100), with [001] along [01-3], in 59.7 Å² and 200 atoms; the film is strained by −1.0% and −1.0% in the plane and +0.8% along its normal", "values": {"valence_offset_eV": -1.66, "conduction_offset_eV": 0.61, "work_of_separation_J_per_m2": 1.32, "shortest_distance_across_A": 2.0, "interface_dipole_eV": 1.49, "alignment": "straddling (type I), with the lower conduction edge in YN and the higher valence edge in YN"}, "standard_errors": {}, "definitions": {"valence_offset_eV": "The film's valence edge less the substrate's.", "conduction_offset_eV": "The film's conduction edge less the substrate's.", "work_of_separation_J_per_m2": "The energy to part the interface into two relaxed slabs, with the film still strained.", "shortest_distance_across_A": "The shortest distance between an atom of the substrate and one of the film.", "interface_dipole_eV": "How far joining raises the film's levels against the substrate's, from where a common vacuum level puts them."}, "search": ["the learned potential PET-MAD, with D3's dispersion, relaxed 32 placings of 2 pairs of endings, and has a work of separation of 1.46 J/m² for this one", "YN ends, before relaxing and in one cell of its face, in YN, YN at 2.4 Å", "SrTiO₃ ends, before relaxing and in one cell of its face, in TiO₂, SrO at 2.0 Å"], "other_endings": ["in the same DFT with SrTiO₃ ending in SrO, TiO₂ at 2.0 Å, which ranks 0.71 J/m² behind: valence offset −1.70 eV, conduction offset +0.57 eV, dipole −1.17 eV and work of separation 0.60 J/m², with a bare ionisation energy of 4.52 eV for SrTiO₃ and O–Y nearest across (its joined cell's furthest atom, of Sr, moved 0.27 Å; less sure, for states deep in a bare slab's gap)"], "bonding": "shortest distance across 2.00 Å (Ti–N, the film's atom first); contacts within 1.17 times their covalent radii and 0.7 Å of both atoms' shortest: Ti–N 3.4 per nm² at 2.00–2.01 Å, O–Y 11.7 per nm² at 2.31–2.70 Å, Ti–Y 3.4 per nm² at 3.01–3.02 Å", "structure": {"cell_A": [[3.455, 6.911, 0.0], [-6.911, 3.455, 0.0], [0.0, 0.0, 56.0]], "symbols": "Y N Y N Y N Y N Y N Y N Y N Y N Y N Y N Y N Y N Y N Y N Y N Y N Y N Y N Y N Y N Y N Y N Y N Y N Y N Y N Y N Y N Y N Y N Y N Y N Y N Y N Y N Y N Y N Y N Y N Y N Y N Y N Y N Y N Y N Y N Y N Y N Y N Y N Sr O Ti O O Sr O Ti O O Sr O Ti O O Sr O Ti O O Sr O Ti O O Sr O Ti O O Sr O Ti O O Sr O Ti O O Sr O Ti O O Sr O Ti O O Sr O Ti O O Sr O Ti O O Sr O Ti O O Sr O Ti O O Sr O Ti O O Sr O Ti O O Sr O Ti O O Sr O Ti O O Sr O Ti O O Sr O Ti O O", "substrate_atoms": 100, "positions_from_the_learned_potential_A": [[-1.73, 5.18, 7.01], [-0.0, 6.91, 7.05], [-3.45, 3.46, 9.39], [-1.73, 5.18, 9.38], [-1.73, 5.18, 11.85], [-0.0, 3.46, 11.85], [-0.0, 6.91, 14.29], [-1.73, 5.18, 14.29], [-1.73, 5.18, 16.73], [-3.46, 6.91, 16.73], [-3.46, 3.46, 19.18], [-1.73, 5.18, 19.18], [-1.73, 5.18, 21.62], [-0.0, 3.46, 21.62], [-3.46, 3.46, 24.06], [-1.73, 5.18, 24.06], [-1.72, 5.18, 26.44], [-3.52, 6.88, 26.5], [-3.27, 3.37, 28.89], [-1.72, 5.18, 28.66], [-1.73, 8.64, 7.01], [-3.46, 3.45, 7.05], [-3.45, 6.91, 9.39], [-1.73, 8.64, 9.38], [-1.73, 8.64, 11.85], [-0.0, 6.91, 11.85], [-3.46, 3.46, 14.29], [-1.73, 8.64, 14.29], [-1.73, 8.64, 16.73], [-3.46, 10.37, 16.73], [-3.46, 6.91, 19.18], [-1.73, 8.64, 19.18], [-1.73, 8.64, 21.62], [-0.0, 6.91, 21.62], [-3.46, 6.91, 24.06], [-1.73, 8.64, 24.06], [-1.78, 8.66, 26.55], [0.01, 0.02, 26.45], [-3.46, 6.75, 28.88], [-1.97, 8.48, 28.93], [-5.18, 5.18, 7.01], [-3.46, 6.91, 7.05], [-6.91, 3.46, 9.39], [-5.19, 5.18, 9.38], [-5.18, 5.18, 11.85], [-3.46, 3.46, 11.85], [-3.46, 6.91, 14.29], [-5.18, 5.18, 14.29], [-5.18, 5.18, 16.73], [-0.0, 3.46, 16.73], [0.0, 0.0, 19.18], [-5.18, 5.18, 19.18], [-5.18, 5.18, 21.62], [-3.46, 3.46, 21.62], [0.0, 0.0, 24.06], [-5.18, 5.18, 24.06], [-5.2, 5.13, 26.52], [0.06, 3.45, 26.51], [3.38, 6.86, 29.44], [-4.95, 4.93, 29.19], [1.73, 5.18, 7.01], [3.45, 6.91, 7.05], [0.0, 3.46, 9.39], [1.72, 5.18, 9.38], [1.73, 5.18, 11.85], [-3.46, 6.91, 11.85], [-3.46, 10.37, 14.29], [1.73, 5.18, 14.29], [1.73, 5.18, 16.73], [-0.0, 6.91, 16.73], [-0.0, 3.46, 19.18], [1.73, 5.18, 19.18], [1.73, 5.18, 21.62], [-3.46, 6.91, 21.62], [-0.0, 3.46, 24.06], [1.73, 5.18, 24.06], [1.75, 5.23, 26.55], [-0.02, 6.98, 26.5], [0.04, 3.66, 28.94], [1.55, 5.42, 28.87], [-1.73, 1.73, 7.01], [-0.0, 3.45, 7.05], [0.0, 6.91, 9.39], [-1.73, 1.73, 9.38], [-1.73, 1.73, 11.85], [3.46, 6.91, 11.85], [-0.0, 3.46, 14.29], [-1.73, 1.73, 14.29], [-1.73, 1.73, 16.73], [-3.46, 3.46, 16.73], [-0.0, 6.91, 19.18], [-1.73, 1.73, 19.18], [-1.73, 1.73, 21.62], [3.46, 6.91, 21.62], [-0.0, 6.91, 24.06], [-1.73, 1.73, 24.06], [-1.66, 1.7, 26.56], [-3.46, 3.42, 26.51], [-0.19, 6.93, 28.9], [-1.49, 1.91, 28.99], [-1.83, 5.28, 48.79], [0.76, 6.14, 48.99], [0.76, 6.14, 47.07], [-0.97, 7.0, 47.03], [-0.1, 4.41, 47.03], [-1.83, 5.28, 45.01], [0.76, 6.14, 45.05], [0.76, 6.14, 43.11], [-0.97, 7.0, 43.11], [-0.1, 4.41, 43.11], [-1.83, 5.28, 41.14], [0.76, 6.14, 41.14], [0.76, 6.14, 39.17], [-0.97, 7.0, 39.17], [-0.1, 4.41, 39.17], [-1.83, 5.28, 37.2], [0.76, 6.14, 37.2], [0.75, 6.13, 35.3], [-0.89, 7.09, 35.26], [-0.19, 4.44, 35.29], [-1.89, 5.26, 33.15], [0.73, 5.93, 33.29], [0.89, 5.86, 31.48], [-0.85, 6.91, 31.22], [-0.02, 4.25, 31.21], [-3.56, 1.83, 48.79], [-0.97, 2.68, 48.99], [-0.97, 2.69, 47.07], [-2.69, 3.55, 47.03], [-1.83, 0.96, 47.03], [-3.56, 1.83, 45.01], [-0.97, 2.68, 45.05], [-0.97, 2.69, 43.11], [-2.69, 3.55, 43.11], [-1.83, 0.96, 43.11], [-3.56, 1.82, 41.14], [-0.97, 2.69, 41.14], [-0.97, 2.69, 39.17], [-2.69, 3.55, 39.17], [-1.83, 0.96, 39.17], [-3.56, 1.82, 37.2], [-0.97, 2.69, 37.2], [-0.98, 2.71, 35.28], [-2.76, 3.45, 35.29], [-1.75, 0.89, 35.19], [-3.57, 1.88, 33.37], [-1.12, 2.77, 33.27], [-1.27, 2.52, 31.39], [-2.78, 3.61, 31.17], [1.52, 7.75, 31.51], [1.62, 3.56, 48.79], [-2.69, 7.87, 48.99], [-2.7, 7.87, 47.07], [2.49, 5.27, 47.03], [-3.56, 6.14, 47.03], [1.63, 3.55, 45.01], [-2.69, 7.87, 45.05], [-2.69, 7.87, 43.11], [2.49, 5.28, 43.11], [-3.56, 6.14, 43.11], [1.63, 3.55, 41.14], [-2.69, 7.87, 41.14], [-2.69, 7.87, 39.17], [2.49, 5.28, 39.17], [-3.56, 6.14, 39.17], [1.63, 3.55, 37.2], [-2.69, 7.87, 37.2], [-2.68, 7.86, 35.29], [2.47, 5.18, 35.22], [-3.45, 6.12, 35.25], [1.64, 3.49, 33.33], [-2.54, 7.85, 33.26], [-2.38, 8.01, 31.39], [2.7, 5.43, 31.37], [-3.6, 6.34, 31.21], [-0.1, 0.1, 48.79], [-4.42, 4.41, 48.99], [-4.42, 4.42, 47.07], [0.76, 1.82, 47.03], [-5.28, 2.68, 47.03], [-0.1, 0.1, 45.01], [-4.42, 4.41, 45.05], [-4.42, 4.41, 43.11], [0.76, 1.82, 43.11], [-5.29, 2.69, 43.11], [-0.1, 0.09, 41.14], [-4.42, 4.41, 41.14], [-4.42, 4.41, 39.17], [0.76, 1.82, 39.17], [-5.29, 2.69, 39.17], [-0.1, 0.09, 37.2], [-4.42, 4.41, 37.2], [-4.41, 4.43, 35.21], [0.78, 1.92, 35.21], [-5.36, 2.73, 35.22], [-0.06, 0.11, 33.33], [-4.38, 4.53, 33.3], [-4.6, 4.74, 31.13], [0.55, 1.74, 31.45], [-5.23, 2.82, 31.37]], "relaxed_positions_A": [[-1.73, 5.18, 7.01], [-0.0, 6.91, 7.05], [-3.45, 3.46, 9.39], [-1.73, 5.18, 9.38], [-1.73, 5.18, 11.85], [0.0, 3.46, 11.85], [0.0, 6.91, 14.29], [-1.73, 5.18, 14.29], [-1.73, 5.18, 16.73], [-3.46, 6.91, 16.73], [-3.46, 3.46, 19.18], [-1.73, 5.18, 19.18], [-1.73, 5.18, 21.62], [0.0, 3.46, 21.62], [-3.46, 3.46, 24.06], [-1.73, 5.18, 24.06], [-1.72, 5.18, 26.43], [-3.52, 6.87, 26.5], [-3.26, 3.4, 28.88], [-1.72, 5.19, 28.67], [-1.73, 8.64, 7.01], [-3.46, 3.45, 7.05], [-3.45, 6.91, 9.39], [-1.73, 8.64, 9.38], [-1.73, 8.64, 11.85], [0.0, 6.91, 11.85], [-3.46, 3.46, 14.29], [-1.73, 8.64, 14.29], [-1.73, 8.64, 16.73], [-3.46, 10.37, 16.73], [-3.46, 6.91, 19.18], [-1.73, 8.64, 19.18], [-1.73, 8.64, 21.62], [0.0, 6.91, 21.62], [-3.46, 6.91, 24.06], [-1.73, 8.64, 24.06], [-1.77, 8.65, 26.54], [-0.0, 0.03, 26.46], [-3.45, 6.73, 28.9], [-1.98, 8.46, 28.86], [-5.18, 5.18, 7.01], [-3.46, 6.91, 7.05], [-6.91, 3.46, 9.39], [-5.19, 5.18, 9.38], [-5.18, 5.18, 11.85], [-3.46, 3.46, 11.85], [-3.46, 6.91, 14.29], [-5.18, 5.18, 14.29], [-5.18, 5.18, 16.73], [0.0, 3.46, 16.73], [0.0, 0.0, 19.18], [-5.18, 5.18, 19.18], [-5.18, 5.18, 21.62], [-3.46, 3.46, 21.62], [0.0, 0.0, 24.06], [-5.18, 5.18, 24.06], [-5.2, 5.14, 26.5], [0.05, 3.43, 26.53], [3.43, 6.77, 29.46], [-4.96, 4.9, 29.19], [1.73, 5.18, 7.01], [3.45, 6.91, 7.05], [0.0, 3.46, 9.39], [1.72, 5.18, 9.38], [1.73, 5.18, 11.85], [-3.46, 6.91, 11.85], [-3.46, 10.37, 14.29], [1.73, 5.18, 14.29], [1.73, 5.18, 16.73], [0.0, 6.91, 16.73], [0.0, 3.46, 19.18], [1.73, 5.18, 19.18], [1.73, 5.18, 21.62], [-3.46, 6.91, 21.62], [0.0, 3.46, 24.06], [1.73, 5.18, 24.06], [1.75, 5.25, 26.55], [-0.01, 6.99, 26.5], [0.08, 3.69, 28.94], [1.54, 5.44, 28.87], [-1.73, 1.73, 7.01], [-0.0, 3.45, 7.05], [0.0, 6.91, 9.39], [-1.73, 1.73, 9.38], [-1.73, 1.73, 11.85], [3.46, 6.91, 11.85], [0.0, 3.46, 14.29], [-1.73, 1.73, 14.29], [-1.73, 1.73, 16.73], [-3.46, 3.46, 16.73], [0.0, 6.91, 19.18], [-1.73, 1.73, 19.18], [-1.73, 1.73, 21.62], [3.46, 6.91, 21.62], [0.0, 6.91, 24.06], [-1.73, 1.73, 24.06], [-1.67, 1.7, 26.49], [-3.44, 3.42, 26.51], [-0.21, 6.94, 28.93], [-1.48, 1.96, 29.24], [-1.89, 5.21, 48.83], [0.71, 6.07, 49.03], [0.7, 6.07, 47.11], [-1.02, 6.93, 47.07], [-0.16, 4.34, 47.07], [-1.89, 5.21, 45.06], [0.71, 6.07, 45.09], [0.71, 6.07, 43.15], [-1.02, 6.93, 43.15], [-0.16, 4.34, 43.15], [-1.89, 5.21, 41.18], [0.71, 6.07, 41.18], [0.71, 6.07, 39.21], [-1.02, 6.93, 39.21], [-0.16, 4.34, 39.21], [-1.89, 5.21, 37.25], [0.71, 6.07, 37.25], [0.69, 6.06, 35.33], [-0.92, 7.08, 35.29], [-0.3, 4.41, 35.36], [-1.93, 5.14, 33.13], [0.65, 5.8, 33.32], [0.83, 5.81, 31.51], [-0.93, 6.84, 31.22], [-0.04, 4.18, 31.19], [-3.62, 1.76, 48.83], [-1.02, 2.61, 49.03], [-1.02, 2.62, 47.11], [-2.75, 3.48, 47.07], [-1.88, 0.89, 47.07], [-3.61, 1.75, 45.06], [-1.02, 2.61, 45.09], [-1.02, 2.62, 43.15], [-2.75, 3.48, 43.15], [-1.89, 0.89, 43.15], [-3.61, 1.75, 41.18], [-1.02, 2.62, 41.18], [-1.02, 2.62, 39.21], [-2.75, 3.48, 39.21], [-1.89, 0.89, 39.21], [-3.61, 1.75, 37.25], [-1.02, 2.62, 37.25], [-1.03, 2.65, 35.24], [-2.84, 3.34, 35.33], [-1.77, 0.79, 35.22], [-3.59, 1.85, 33.38], [-1.12, 2.72, 33.34], [-1.34, 2.39, 31.19], [-2.84, 3.57, 31.17], [1.41, 7.69, 31.65], [1.57, 3.49, 48.83], [-2.75, 7.8, 49.03], [-2.75, 7.8, 47.11], [2.43, 5.2, 47.07], [-3.61, 6.07, 47.07], [1.57, 3.48, 45.06], [-2.75, 7.8, 45.09], [-2.75, 7.8, 43.15], [2.43, 5.21, 43.15], [-3.61, 6.07, 43.15], [1.57, 3.48, 41.18], [-2.75, 7.8, 41.18], [-2.75, 7.8, 39.21], [2.43, 5.21, 39.21], [-3.61, 6.07, 39.21], [1.57, 3.48, 37.25], [-2.75, 7.8, 37.25], [-2.74, 7.79, 35.33], [2.39, 5.05, 35.25], [-3.45, 6.02, 35.28], [1.54, 3.39, 33.34], [-2.58, 7.79, 33.3], [-2.46, 7.94, 31.48], [2.66, 5.4, 31.37], [-3.67, 6.3, 31.25], [-0.16, 0.03, 48.83], [-4.48, 4.34, 49.03], [-4.48, 4.35, 47.11], [0.71, 1.75, 47.07], [-5.34, 2.61, 47.07], [-0.16, 0.03, 45.06], [-4.48, 4.34, 45.09], [-4.48, 4.34, 43.15], [0.71, 1.75, 43.15], [-5.34, 2.62, 43.15], [-0.16, 0.02, 41.18], [-4.48, 4.34, 41.18], [-4.48, 4.34, 39.21], [0.71, 1.75, 39.21], [-5.34, 2.62, 39.21], [-0.16, 0.02, 37.25], [-4.48, 4.34, 37.25], [-4.46, 4.35, 35.25], [0.76, 1.89, 35.27], [-5.47, 2.68, 35.27], [-0.12, 0.07, 33.35], [-4.44, 4.45, 33.33], [-4.64, 4.67, 31.15], [0.48, 1.62, 31.45], [-5.27, 2.73, 31.36]], "largest_force_eV_per_A": 0.077}, "run_times": ["structure search with the learned potential PET-MAD and D3 (200 atoms): 459 s on 16 vCPUs (AMD EPYC).", "r²SCAN+rVV10 potentials and edges of a bulk crystal in our DFT code, 2 runs (2 to 5 atoms): 4 s each on 16 vCPUs (AMD EPYC).", "HSE06 band edges of a bulk crystal in our DFT code, 2 runs (2 to 5 atoms): 5 s each on 16 vCPUs (AMD EPYC, Intel Xeon).", "r²SCAN+rVV10 relaxation of a slab in our DFT code, 5 runs (100 to 200 atoms): 76 to 2,654 s each on 16 vCPUs (Intel Xeon).", "r²SCAN+rVV10 single point of a slab in our DFT code, 5 runs (100 to 200 atoms): 98 to 502 s each on 16 vCPUs (Intel Xeon)."]}